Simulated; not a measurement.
{"series": "Competing phases: a (001) superlattice of rutile TiO₂ and another oxide, with 5 and 1 planes of cations in turn, stress-free", "what_changes": "that oxide", "about": "These values are gathered from the members' own records, and the series may have further members that aren't given here. A pair of members is compared in the methods that have both. The methods disagree on it if two put it in opposite orders, each by more than any stated margin, and it's otherwise too close to tell if one is within that margin. Signs are counted likewise. A percentage is null where the mean size is within the margin. Agreement between methods doesn't show that they're right.", "quantities": [{"quantity": "its energy over the compounds into which it could split, in meV per formula unit", "methods_and_checks": ["DFT in VASP at 0 K, in small ordered cells, from structures that the learned potential PET-MAD proposed. Each functional has its own relaxations, but for HSE06, which is on the r²SCAN+rVV10 structures. For such cells it has no check against measurements."], "members": [{"member": "GeO₂", "r²SCAN+rVV10": 40.9, "PBEsol": 37.2, "LDA": 41.1, "HSE06": 42.2}, {"member": "SnO₂", "r²SCAN+rVV10": 47.0, "PBEsol": 48.9, "LDA": 53.0, "HSE06": 46.9}], "agreement": {"margin": 1.5, "all methods": {"on_each_member's_sign": {"agree": 2, "disagree": 0}, "on_each_pair's_order": {"agree": 1, "disagree": 0}}, "PBEsol against r²SCAN+rVV10": {"on_each_member's_sign": {"agree": 2, "disagree": 0}, "on_each_pair's_order": {"agree": 1, "disagree": 0}, "mean_difference": -0.9, "mean_absolute_difference_as_percent_of_the_mean_size": 6.4, "mean_absolute_difference_in_changes_between_members_as_percent_of_their_mean_size": 91.8}, "LDA against r²SCAN+rVV10": {"on_each_member's_sign": {"agree": 2, "disagree": 0}, "on_each_pair's_order": {"agree": 1, "disagree": 0}, "mean_difference": 3.1, "mean_absolute_difference_as_percent_of_the_mean_size": 7.1, "mean_absolute_difference_in_changes_between_members_as_percent_of_their_mean_size": 95.1}, "HSE06 against r²SCAN+rVV10": {"on_each_member's_sign": {"agree": 2, "disagree": 0}, "on_each_pair's_order": {"agree": 1, "disagree": 0}, "mean_difference": 0.6, "mean_absolute_difference_as_percent_of_the_mean_size": 1.6, "mean_absolute_difference_in_changes_between_members_as_percent_of_their_mean_size": 23.0}}}]}